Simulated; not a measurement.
{"formula": "Ta3V8Al", "space_group": "P3m1", "property": "Bader charges", "method": {"name": "r²SCAN, with Bader's analysis of the density", "program": "our DFT code", "known_error": "In our tests on over 100 crystals, our DFT code's and VASP's mean charges of an element differed by 0.01 e in the median, and by about 0.3 e at most, in perchlorates, where our DFT code's match a calculation with all the electrons."}, "notes": ["Sites are numbered by element in the order of the structure's list, and are given only where an element's atoms differ by 0.05 e or more.", "A Bader charge is not an oxidation state: in a salt it's usually smaller, and in an alloy it also counts how the atoms share the space.", "Our own script averages the atoms' charges, and gives any maximum of the density on a bond between two like atoms of a non-metal or metalloid to those atoms.", "Electrons between the atoms, as in an electride, count as an atom's unless the density has a maximum there.", "The values leave out spin–orbit coupling."], "structure": {"cell": {"a": 5.006, "c": 8.148}, "sites": [["Ta", "1a", 0, 0, 0], ["Ta", "1a", 0, 0, 0.3721], ["Ta", "1b", "1/3", "2/3", 0.4964], ["V", "1c", "2/3", "1/3", 0.4374], ["V", "1c", "2/3", "1/3", 0.9396], ["V", "3d", 0.4978, 0.5022, 0.1842], ["V", "3d", 0.8371, 0.1629, 0.6845], ["Al", "1b", "1/3", "2/3", 0.8726]], "relaxed_in": "r²SCAN", "starting_structure": "a guess, made by putting other elements into another crystal's structure, and relaxing or resizing it with learned potentials"}, "values": {"mean_charges_e": {"Ta": 0.18, "V": -0.09, "Al": 0.17}, "charges_of_unlike_sites_e": {"Ta1": 0.04, "Ta2": 0.31, "Ta3": 0.2, "V1": -0.03, "V2": -0.21, "V3": -0.05, "V4": -0.11}, "mean_basin_volumes_Å3": {"Ta": 18.2, "V": 13.4, "Al": 14.7}}, "ground_state": {"method": "r²SCAN", "program": "our DFT code", "energy_above_hull_meV_per_atom": 111, "magnetic_order": "none"}, "run_times": {"this_property": ["Our DFT code, r²SCAN single point with Bader charges (12 atoms, 600 k-points): 3.0 min on 4 vCPUs (Intel Xeon)."]}}